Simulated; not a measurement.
{"series": "On metals with an adatom, a metal atom takes 1 CO", "what_changes": "the surface", "about": "These values are gathered from the members' own records, and the series may have further members that aren't given here. A pair of members is compared in the methods that have both. The methods disagree on it if two put it in opposite orders, each by more than any stated margin, and it's otherwise too close to tell if one is within that margin. Signs are counted likewise. A percentage is null where the mean size is within the margin. Agreement between methods doesn't show that they're right.", "quantities": [{"quantity": "the energy to take up the last ligand, in eV", "methods_and_checks": ["A model of a step in thermal atomic layer etching. Materials and reagents are varied systematically, so this pair needn't be a known or workable etch. Each value is the energy of its equation's right side less the left, so a large positive one is a very unfavourable step. What isn't in square brackets is a gas. Each gas is the one written molecule, though some would condense or form dimers, as those of Al and Ga do strongly. Plane-wave PAW DFT, with no zero-point terms. Learned potentials proposed the structures, r²SCAN+rVV10 converged them, and any other method is a single point on those. RPBE has no dispersion term, so can put a state that dispersion binds, as it does a large adsorbed molecule, far too high. This sort of step hasn't been checked against measurements on surfaces."], "members": [{"member": "Co(0001) with an adatom", "note": "[surface] + CO → [Co with 1 CO]. No carbonyl was checked against measurements, and these methods may all bind CO far too strongly. The hybrids bind two CO to gaseous CoCl₂, NiCl₂ and CuCl 24 to 59% more weakly than r²SCAN+rVV10 does. With 1 CO, a ligand lies over 0.3 Å nearer to a terrace atom than to the adatom, but still has a bond to both. With 1 CO, a CO is bound side-on, by its O too.", "r²SCAN+rVV10": -1.9, "rev-vdW-DF2": -1.76, "RPBE": -1.13}, {"member": "Mo(110) with an adatom", "note": "[surface] + CO → [Mo with 1 CO]. No carbonyl was checked against measurements, and these methods may all bind CO far too strongly. The hybrids bind two CO to gaseous CoCl₂, NiCl₂ and CuCl 24 to 59% more weakly than r²SCAN+rVV10 does. The surface has reduced one CO or more, by their Bader charges. With 1 CO, a CO is bound side-on, by its O too.", "r²SCAN+rVV10": -2.42, "rev-vdW-DF2": -2.2, "RPBE": -1.62}, {"member": "Ni(111) with an adatom", "note": "[surface] + CO → [Ni with 1 CO]. No carbonyl was checked against measurements, and these methods may all bind CO far too strongly. The hybrids bind two CO to gaseous CoCl₂, NiCl₂ and CuCl 24 to 59% more weakly than r²SCAN+rVV10 does. With 1 CO, a CO is bound side-on, by its O too.", "r²SCAN+rVV10": -1.98, "rev-vdW-DF2": -1.77, "RPBE": -1.14}, {"member": "Ru(0001) with an adatom", "note": "[surface] + CO → [Ru with 1 CO]. No carbonyl was checked against measurements, and these methods may all bind CO far too strongly. The hybrids bind two CO to gaseous CoCl₂, NiCl₂ and CuCl 24 to 59% more weakly than r²SCAN+rVV10 does. Its own record lists a doubt.", "r²SCAN+rVV10": -1.97, "rev-vdW-DF2": -1.85, "RPBE": -1.4}, {"member": "W(110) with an adatom", "note": "[surface] + CO → [W with 1 CO]. No carbonyl was checked against measurements, and these methods may all bind CO far too strongly. The hybrids bind two CO to gaseous CoCl₂, NiCl₂ and CuCl 24 to 59% more weakly than r²SCAN+rVV10 does. The surface has reduced one CO or more, by their Bader charges. With 1 CO, a CO is bound side-on, by its O too. By a learned potential, the surface with 1 CO on its W atom is metastable by about 1.5 eV.", "r²SCAN+rVV10": -2.4, "rev-vdW-DF2": -2.15, "RPBE": -1.57}], "agreement": {"margin": 0.03, "rev-vdW-DF2 against r²SCAN+rVV10": {"on_each_member's_sign": {"agree": 5, "disagree": 0}, "on_each_pair's_order": {"agree": 7, "disagree": 0, "too_close_to_tell": 3}, "mean_difference": 0.188, "mean_absolute_difference_as_percent_of_the_mean_size": 8.8, "mean_absolute_difference_in_changes_between_members_as_percent_of_their_mean_size": 23.1}, "RPBE against r²SCAN+rVV10": {"on_each_member's_sign": {"agree": 5, "disagree": 0}, "on_each_pair's_order": {"agree": 7, "disagree": 0, "too_close_to_tell": 3}, "mean_difference": 0.762, "mean_absolute_difference_as_percent_of_the_mean_size": 35.7, "mean_absolute_difference_in_changes_between_members_as_percent_of_their_mean_size": 40.8}}}, {"quantity": "the energy for the atom to leave with its ligands, in eV", "methods_and_checks": ["A model of a step in thermal atomic layer etching. Materials and reagents are varied systematically, so this pair needn't be a known or workable etch. Each value is the energy of its equation's right side less the left, so a large positive one is a very unfavourable step. What isn't in square brackets is a gas. Each gas is the one written molecule, though some would condense or form dimers, as those of Al and Ga do strongly. Plane-wave PAW DFT, with no zero-point terms. Learned potentials proposed the structures, r²SCAN+rVV10 converged them, and any other method is a single point on those. RPBE has no dispersion term, so can put a state that dispersion binds, as it does a large adsorbed molecule, far too high. This sort of step hasn't been checked against measurements on surfaces."], "members": [{"member": "Co(0001) with an adatom", "note": "[Co with 1 CO] → [flat surface] + Co(CO). No carbonyl was checked against measurements, and these methods may all bind CO far too strongly. The hybrids bind two CO to gaseous CoCl₂, NiCl₂ and CuCl 24 to 59% more weakly than r²SCAN+rVV10 does. With 1 CO, a ligand lies over 0.3 Å nearer to a terrace atom than to the adatom, but still has a bond to both. With 1 CO, a CO is bound side-on, by its O too.", "r²SCAN+rVV10": 4.27, "rev-vdW-DF2": 3.72, "RPBE": 2.79}, {"member": "Mo(110) with an adatom", "note": "[Mo with 1 CO] → [flat surface] + Mo(CO). No carbonyl was checked against measurements, and these methods may all bind CO far too strongly. The hybrids bind two CO to gaseous CoCl₂, NiCl₂ and CuCl 24 to 59% more weakly than r²SCAN+rVV10 does. The surface has reduced one CO or more, by their Bader charges. With 1 CO, a CO is bound side-on, by its O too.", "r²SCAN+rVV10": 6.77, "rev-vdW-DF2": 6.94, "RPBE": 5.6}, {"member": "Ni(111) with an adatom", "note": "[Ni with 1 CO] → [flat surface] + Ni(CO). No carbonyl was checked against measurements, and these methods may all bind CO far too strongly. The hybrids bind two CO to gaseous CoCl₂, NiCl₂ and CuCl 24 to 59% more weakly than r²SCAN+rVV10 does. With 1 CO, a CO is bound side-on, by its O too.", "r²SCAN+rVV10": 3.38, "rev-vdW-DF2": 2.87, "RPBE": 1.94}, {"member": "Ru(0001) with an adatom", "note": "[Ru with 1 CO] → [flat surface] + Ru(CO). No carbonyl was checked against measurements, and these methods may all bind CO far too strongly. The hybrids bind two CO to gaseous CoCl₂, NiCl₂ and CuCl 24 to 59% more weakly than r²SCAN+rVV10 does. Its own record lists a doubt.", "r²SCAN+rVV10": 4.41, "rev-vdW-DF2": 4.5, "RPBE": 3.27}, {"member": "W(110) with an adatom", "note": "[W with 1 CO] → [flat surface] + W(CO). No carbonyl was checked against measurements, and these methods may all bind CO far too strongly. The hybrids bind two CO to gaseous CoCl₂, NiCl₂ and CuCl 24 to 59% more weakly than r²SCAN+rVV10 does. The surface has reduced one CO or more, by their Bader charges. With 1 CO, a CO is bound side-on, by its O too. By a learned potential, the surface with 1 CO on its W atom is metastable by about 1.5 eV.", "r²SCAN+rVV10": 8.24, "rev-vdW-DF2": 8.27, "RPBE": 6.92}], "agreement": {"margin": 0.03, "rev-vdW-DF2 against r²SCAN+rVV10": {"on_each_member's_sign": {"agree": 5, "disagree": 0}, "on_each_pair's_order": {"agree": 10, "disagree": 0}, "mean_difference": -0.154, "mean_absolute_difference_as_percent_of_the_mean_size": 5.0, "mean_absolute_difference_in_changes_between_members_as_percent_of_their_mean_size": 16.7}, "RPBE against r²SCAN+rVV10": {"on_each_member's_sign": {"agree": 5, "disagree": 0}, "on_each_pair's_order": {"agree": 10, "disagree": 0}, "mean_difference": -1.31, "mean_absolute_difference_as_percent_of_the_mean_size": 24.2, "mean_absolute_difference_in_changes_between_members_as_percent_of_their_mean_size": 7.8}}}, {"quantity": "the energy of the whole removal from this site, in eV", "methods_and_checks": ["A model of a step in thermal atomic layer etching. Materials and reagents are varied systematically, so this pair needn't be a known or workable etch. Each value is the energy of its equation's right side less the left, so a large positive one is a very unfavourable step. What isn't in square brackets is a gas. Each gas is the one written molecule, though some would condense or form dimers, as those of Al and Ga do strongly. Plane-wave PAW DFT, with no zero-point terms. Learned potentials proposed the structures, r²SCAN+rVV10 converged them, and any other method is a single point on those. RPBE has no dispersion term, so can put a state that dispersion binds, as it does a large adsorbed molecule, far too high. This sort of step hasn't been checked against measurements on surfaces."], "members": [{"member": "Co(0001) with an adatom", "note": "[surface] + CO → [flat surface] + Co(CO). No carbonyl was checked against measurements, and these methods may all bind CO far too strongly. The hybrids bind two CO to gaseous CoCl₂, NiCl₂ and CuCl 24 to 59% more weakly than r²SCAN+rVV10 does.", "r²SCAN+rVV10": 2.37, "rev-vdW-DF2": 1.97, "RPBE": 1.67}, {"member": "Mo(110) with an adatom", "note": "[surface] + CO → [flat surface] + Mo(CO). No carbonyl was checked against measurements, and these methods may all bind CO far too strongly. The hybrids bind two CO to gaseous CoCl₂, NiCl₂ and CuCl 24 to 59% more weakly than r²SCAN+rVV10 does.", "r²SCAN+rVV10": 4.35, "rev-vdW-DF2": 4.74, "RPBE": 3.98}, {"member": "Ni(111) with an adatom", "note": "[surface] + CO → [flat surface] + Ni(CO). No carbonyl was checked against measurements, and these methods may all bind CO far too strongly. The hybrids bind two CO to gaseous CoCl₂, NiCl₂ and CuCl 24 to 59% more weakly than r²SCAN+rVV10 does.", "r²SCAN+rVV10": 1.41, "rev-vdW-DF2": 1.1, "RPBE": 0.8}, {"member": "Ru(0001) with an adatom", "note": "[surface] + CO → [flat surface] + Ru(CO). No carbonyl was checked against measurements, and these methods may all bind CO far too strongly. The hybrids bind two CO to gaseous CoCl₂, NiCl₂ and CuCl 24 to 59% more weakly than r²SCAN+rVV10 does. Its own record lists a doubt.", "r²SCAN+rVV10": 2.44, "rev-vdW-DF2": 2.65, "RPBE": 1.87}, {"member": "W(110) with an adatom", "note": "[surface] + CO → [flat surface] + W(CO). No carbonyl was checked against measurements, and these methods may all bind CO far too strongly. The hybrids bind two CO to gaseous CoCl₂, NiCl₂ and CuCl 24 to 59% more weakly than r²SCAN+rVV10 does.", "r²SCAN+rVV10": 5.83, "rev-vdW-DF2": 6.11, "RPBE": 5.34}], "agreement": {"margin": 0.03, "rev-vdW-DF2 against r²SCAN+rVV10": {"on_each_member's_sign": {"agree": 5, "disagree": 0}, "on_each_pair's_order": {"agree": 10, "disagree": 0}, "mean_difference": 0.034, "mean_absolute_difference_as_percent_of_the_mean_size": 9.7, "mean_absolute_difference_in_changes_between_members_as_percent_of_their_mean_size": 20.1}, "RPBE against r²SCAN+rVV10": {"on_each_member's_sign": {"agree": 5, "disagree": 0}, "on_each_pair's_order": {"agree": 10, "disagree": 0}, "mean_difference": -0.548, "mean_absolute_difference_as_percent_of_the_mean_size": 16.7, "mean_absolute_difference_in_changes_between_members_as_percent_of_their_mean_size": 7.2}}}, {"quantity": "the energy of the whole removal from the bulk crystal, in eV", "methods_and_checks": ["A model of a step in thermal atomic layer etching. Materials and reagents are varied systematically, so this pair needn't be a known or workable etch. Each value is the energy of its equation's right side less the left, so a large positive one is a very unfavourable step. What isn't in square brackets is a gas. Each gas is the one written molecule, though some would condense or form dimers, as those of Al and Ga do strongly. Plane-wave PAW DFT, with no zero-point terms. Learned potentials proposed the structures, r²SCAN+rVV10 converged them, and any other method is a single point on those. RPBE has no dispersion term, so can put a state that dispersion binds, as it does a large adsorbed molecule, far too high. This sort of step hasn't been checked against measurements on surfaces."], "members": [{"member": "Co(0001) with an adatom", "note": "[Co's share of the crystal] + CO → Co(CO). No carbonyl was checked against measurements, and these methods may all bind CO far too strongly. The hybrids bind two CO to gaseous CoCl₂, NiCl₂ and CuCl 24 to 59% more weakly than r²SCAN+rVV10 does. It doesn't depend on the face.", "r²SCAN+rVV10": 3.22, "rev-vdW-DF2": 3.04, "RPBE": 2.51}, {"member": "Mo(110) with an adatom", "note": "[Mo's share of the crystal] + CO → Mo(CO). No carbonyl was checked against measurements, and these methods may all bind CO far too strongly. The hybrids bind two CO to gaseous CoCl₂, NiCl₂ and CuCl 24 to 59% more weakly than r²SCAN+rVV10 does. It doesn't depend on the face.", "r²SCAN+rVV10": 5.28, "rev-vdW-DF2": 5.62, "RPBE": 4.75}, {"member": "Ni(111) with an adatom", "note": "[Ni's share of the crystal] + CO → Ni(CO). No carbonyl was checked against measurements, and these methods may all bind CO far too strongly. The hybrids bind two CO to gaseous CoCl₂, NiCl₂ and CuCl 24 to 59% more weakly than r²SCAN+rVV10 does. It doesn't depend on the face.", "r²SCAN+rVV10": 2.71, "rev-vdW-DF2": 2.24, "RPBE": 1.79}, {"member": "Ru(0001) with an adatom", "note": "[Ru's share of the crystal] + CO → Ru(CO). No carbonyl was checked against measurements, and these methods may all bind CO far too strongly. The hybrids bind two CO to gaseous CoCl₂, NiCl₂ and CuCl 24 to 59% more weakly than r²SCAN+rVV10 does. It doesn't depend on the face. Its own record lists a doubt.", "r²SCAN+rVV10": 4.18, "rev-vdW-DF2": 4.38, "RPBE": 3.46}, {"member": "W(110) with an adatom", "note": "[W's share of the crystal] + CO → W(CO). No carbonyl was checked against measurements, and these methods may all bind CO far too strongly. The hybrids bind two CO to gaseous CoCl₂, NiCl₂ and CuCl 24 to 59% more weakly than r²SCAN+rVV10 does. It doesn't depend on the face.", "r²SCAN+rVV10": 7.02, "rev-vdW-DF2": 7.1, "RPBE": 6.28}], "agreement": {"margin": 0.03, "rev-vdW-DF2 against r²SCAN+rVV10": {"on_each_member's_sign": {"agree": 5, "disagree": 0}, "on_each_pair's_order": {"agree": 10, "disagree": 0}, "mean_difference": -0.006, "mean_absolute_difference_as_percent_of_the_mean_size": 5.7, "mean_absolute_difference_in_changes_between_members_as_percent_of_their_mean_size": 18.7}, "RPBE against r²SCAN+rVV10": {"on_each_member's_sign": {"agree": 5, "disagree": 0}, "on_each_pair's_order": {"agree": 10, "disagree": 0}, "mean_difference": -0.724, "mean_absolute_difference_as_percent_of_the_mean_size": 16.2, "mean_absolute_difference_in_changes_between_members_as_percent_of_their_mean_size": 7.6}}}]}